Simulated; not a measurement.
{"title": "Os dissolved in ordered Ta₄N₃", "series": ["Guests in ordered Ta₄N₃, between the sites", "Guests in ordered Ta₄N₃, on the N site", "Guests in ordered Ta₄N₃, on the Ta site", "Os in conducting nitrides, between the sites", "Os in conducting nitrides, on a metal's site", "Os in conducting nitrides, on a non-metal's site"], "method": "Plane-wave PAW DFT in our DFT code, in a neutral periodic cell of the ideal crystal, of fixed size, at 0 K, with no zero-point energy or spin–orbit coupling. The learned potential PET-MAD-S 1.6 proposed starting structures, and gives none of the values. r²SCAN relaxed them with quicker settings: a 2×2×2 k-mesh, a smearing of 0.2 eV, coarser grids, larger cores for a host's late metals, and plane waves that fade out around 390 eV. r²SCAN's energies are single points at those structures, on a 6×6×6 mesh (interpolated from a coarser one) with that cutoff at 570 eV and a search for lower electronic and magnetic states, and are extrapolated from a smearing of 0.1 eV to none. PBEsol, RPBE and optB86b-vdW gave single points on the coarse mesh, with spin only where r²SCAN has moments and with those structures stretched to each one's own lattice, and take r²SCAN's correction for the mesh. Tantalum has 13 valence electrons.", "definitions": "A solution energy is that of putting one guest atom in the crystal, and is positive where that costs energy. The guest comes from hexagonal close-packed Os. A removed host atom joins its own pure element (body-centred cubic Ta; N₂ gas), so energies for different sites aren't for one equilibrium. A relaxation volume is by how much the defect would swell the crystal at a fixed shape (which the bulk modulus also assumes), from the cell's pressure. The strain energy is roughly what that swelling would take off the solution energy, and hasn't been taken off.", "known_errors": "These solution energies haven't been checked against measurements. In tests, a final mesh 1.6 times as dense moved 9 solution energies by 0.03 eV on average (0.9% of their size, and 0.06 eV at most). Cells of twice the size moved 15 solution energies by 0.05 eV on average (1.4% of their size, and 0.19 eV at most). VASP in our DFT code's place moved 9 solution energies by 0.01 eV on average (0.3% of their size, and 0.03 eV at most).", "host": {"name": "ordered Ta₄N₃", "structure": "Nb₄N₃ type, which is rock salt with ordered vacancies on a quarter of the nitrogen sites", "space_group": "I4/mmm (139)", "r²SCAN lattice constants, Å": [4.381, 4.381, 8.578], "r²SCAN bulk modulus, GPa": 324, "supercell": "112 sites, at least 12.26 Å from their images", "formation energy, eV per atom": {"r²SCAN": -1.06, "PBEsol": -1.1, "RPBE": -0.75, "optB86b-vdW": -1.09}, "r²SCAN mean Bader charges, e": {"Ta": 1.41, "N": -1.89}}, "sites": {"on the Ta site": {"solution energy, eV": {"against pure Ta": {"r²SCAN": 3.08, "PBEsol": 3.12, "RPBE": 2.98, "optB86b-vdW": 3.05}}, "agreement": "r²SCAN, PBEsol, RPBE and optB86b-vdW put it from 2.98 to 3.12 eV, a spread of 5% of r²SCAN's value.", "in r²SCAN": {"guest's nearest atoms' distances, Å": {"N": [2.11, 2.12, 2.17, 2.17]}, "guest's Bader charge, e": 0.18, "guest's Bader volume, Å³": 16.2, "guest's moment, μB": 0.0, "relaxation volume, Å³": -2.3, "those distances in the perfect crystal, Å": {"N": [2.14, 2.14, 2.19, 2.19]}, "guest's distance from the site, Å": 0.0, "largest move of a host atom, Å": 0.04, "strain energy of the fixed cell, eV": 0.0, "atoms around the guest (x y z from it, Å)": "N 0.00 0.00 -2.11; N 0.00 0.00 2.12; N 0.00 -2.17 0.00; N 0.00 2.17 -0.01; Ta 2.18 0.00 2.01; Ta -2.18 0.00 2.01; Ta 2.18 0.00 -2.01; Ta -2.18 0.00 -2.01; Ta 2.15 2.18 0.00; Ta 2.15 -2.18 0.00; Ta -2.15 2.18 0.00; Ta -2.15 -2.18 0.00; Ta 0.00 2.18 2.31; Ta 0.00 -2.19 2.31; Ta 0.00 2.19 -2.32; Ta 0.00 -2.19 -2.32", "each Wyckoff site's energy over the lowest, with the quicker settings, eV": [["4c", 0.0], ["4e", 0.51]]}}, "on the N site": {"solution energy, eV": {"against pure N": {"r²SCAN": 8.64, "PBEsol": 9.09, "RPBE": 7.71, "optB86b-vdW": 8.68}}, "agreement": "r²SCAN, PBEsol, RPBE and optB86b-vdW put it from 7.71 to 9.09 eV, a spread of 16% of r²SCAN's value.", "in r²SCAN": {"guest's nearest atoms' distances, Å": {"Ta": [2.39, 2.39, 2.39, 2.4, 2.51, 2.51]}, "guest's Bader charge, e": -1.83, "guest's Bader volume, Å³": 19.1, "guest's moment, μB": 0.0, "relaxation volume, Å³": 17.4, "those distances in the perfect crystal, Å": {"Ta": [2.19, 2.19, 2.19, 2.19, 2.3, 2.3]}, "guest's distance from the site, Å": 0.0, "largest move of a host atom, Å": 0.21, "strain energy of the fixed cell, eV": 0.23, "atoms around the guest (x y z from it, Å)": "Ta 2.39 0.00 0.00; Ta 0.00 -2.39 0.00; Ta 0.00 2.39 0.00; Ta -2.40 0.00 0.00; Ta 0.00 0.00 2.51; Ta 0.00 0.00 -2.51; N 2.24 0.00 2.21; N 0.00 2.24 2.21; N 0.00 -2.24 2.21; N 2.24 0.00 -2.21; N -2.24 0.00 2.21; N 0.00 -2.24 -2.21; N 0.00 2.24 -2.21; N -2.24 0.00 -2.21", "each Wyckoff site's energy over the lowest, with the quicker settings, eV": [["2a", 0.0], ["4d", 0.16]]}}, "added, as an interstitial": {"solution energy, eV": {"r²SCAN": 7.11, "PBEsol": 7.03, "RPBE": 6.72, "optB86b-vdW": 6.78}, "agreement": "r²SCAN, PBEsol, RPBE and optB86b-vdW put it from 6.72 to 7.11 eV, a spread of 5% of r²SCAN's value.", "in r²SCAN": {"form": "The guest lies off the sites, 1.99 Å from the nearest.", "guest's nearest atoms' distances, Å": {"Ta": [2.32, 2.32, 2.45, 2.45, 2.45, 2.45]}, "guest's Bader charge, e": -1.51, "guest's Bader volume, Å³": 17.8, "guest's moment, μB": 0.0, "relaxation volume, Å³": 18.7, "atoms around the guest (x y z from it, Å)": "Ta 0.00 0.00 -2.32; Ta 0.00 0.00 2.32; Ta 2.45 0.00 0.00; Ta 0.00 2.45 0.00; Ta 0.00 -2.45 0.00; Ta -2.45 0.00 0.00; N 0.00 2.23 2.16; N -2.23 0.00 2.16; N 2.23 0.00 2.16; N 0.00 -2.23 2.16; N 0.00 2.23 -2.16; N 0.00 -2.23 -2.16; N 2.23 0.00 -2.16; N -2.23 0.00 -2.16; N 2.21 2.21 0.00; N 2.21 -2.21 0.00; N -2.21 2.21 0.00; N -2.21 -2.21 0.00", "strain energy of the fixed cell, eV": 0.27}}}, "notes_on_the_results": {"doubts": ["In r²SCAN this ideal crystal would gain by forming vacancies at any chemical potentials, so a real one probably differs from it, and nothing is given for an equilibrium."]}, "run_times": ["r²SCAN relaxation of the perfect supercell, in our DFT code (112 atoms): 73 s on 16 vCPUs (AMD EPYC).", "r²SCAN single points at the full cutoff, on the fine mesh with a search for lower electronic states, and on the coarse mesh, in our DFT code, 9 runs (112 to 113 atoms): 50 to 72 s each on one H100.", "single points in PBEsol, RPBE, optB86b-vdW, in our DFT code, 4 runs (112 to 113 atoms): 10 to 40 s each on one H100.", "relaxations of a reference crystal or molecule in each functional, in our DFT code, 8 runs (1 to 7 atoms): 7 to 166 s each on 8 vCPUs (AMD EPYC).", "a search for single sites' forms with the learned potential PET-MAD-S 1.6, which only proposes structures, 2 runs (112 atoms): 221 to 245 s each on 4 vCPUs (Intel Xeon).", "r²SCAN relaxations of one site, in our DFT code, 2 runs (112 atoms): 512 to 551 s each on 8 vCPUs (AMD EPYC 9755).", "a search for forms and paths with the learned potential PET-MAD-S 1.6, which only proposes structures, 2 runs (113 atoms): 2,083 to 6,885 s each on 8 vCPUs (AMD EPYC).", "a stretch of the search for the lowest path, which is many r²SCAN relaxations and elastic bands, in our DFT code, 3 runs (113 atoms): 345 to 942 s each on one H100.", "a search for forms and paths with the learned potential PET-OMat-S 1.0, which only proposes structures (113 atoms): 1,334 s on 8 vCPUs (Intel Xeon)."]}